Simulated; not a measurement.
{"material": "I-42d CdSnAs₂(110) on F-43m CdSe(110)", "family": "junctions of semiconductors and insulators", "design": {"substrate": "CdSe F-43m", "film": "CdSnAs2", "fit": 1}, "method": "One abrupt interface between two stoichiometric slabs in vacuum, at 0 K, with the film strained to the substrate. Indices are on the axes of each space group's standard setting. Each crystal was relaxed beforehand in r²SCAN+rVV10 in VASP. The learned potential PET-MAD ranked its faces and endings, and with D3 chose the arrangement, and but for magnetic metals and some other magnets set the film's thinning and inner displacements and each slab's far face, which DFT holds as they are. r²SCAN+rVV10 in our DFT code (PAW, 480 eV, dipole correction) relaxed up to 6 Å on each side of the interface, and the same atoms of each slab alone, for up to three pairs of endings. The values are those of the pair with the highest work of separation less the cost of its two cuts, which is the potential's less what the bare slabs gain in DFT. Band edges are those of the unstrained bulk crystals in HSE06, plus any spin–orbit shift from r²SCAN in VASP, lined up by the atoms' potentials in each slab's middle, and followed to the interface along any field there.", "check_against_measurements": {"summary": "The valence offsets were compared with published measurements on 103 pairs, whatever face was measured, and the conduction offsets on 40, many of them derived from measured gaps. They were 0.91 and 0.93 eV off (root mean square). Half of the valence offsets were within 0.38 eV, but 19 missed by over 1 eV, and the worst by 3.9 eV. Sorted afterwards, those with a face that is said to be made neutral by a partly filled plane, or with a warning of a field, did no better than predicting no change, and those with a gap of over 6 eV were about 1.2 eV off. The work and the dipole are unchecked. About a fifth of the library was added after this comparison: most of its magnets, ordered alloys and semimetals, every crystal of over 24 atoms, and those with Pr, Nd or a noble gas.", "properties": {"valence offset": {"bar": "missed, with a mean error in a change of 0.92 eV, against a bar of 0.35 and 1.76 for predicting no change", "least_change_taken_as_resolved": "0.95 eV"}, "conduction offset": {"bar": "missed, with a mean error in a change of 0.70 eV, against a bar of 0.35 and 1.42 for predicting no change", "least_change_taken_as_resolved": "0.95 eV"}}}, "known_limit": "Our DFT code often warns that a k-mesh, which is shifted off Γ, lacks the crystal's symmetry. For 107 bulk crystals with that warning, the HSE06 gaps were within 0.1 eV of VASP's. Its effect on the slabs is untested.", "warnings": ["Nothing tests how far the two crystals would react in time, or whether this interface could be grown. Other faces, endings or oxygen contents can give very different values."], "caution": "Some of these results are doubtful; see the notes after them.", "substrate": {"formula": "CdSe", "space_group": "F-43m", "lattice_lengths_A": [6.111, 6.111, 6.111], "face": "(110)", "cells_in_the_ending": 1, "outer_planes_before_relaxing": "CdSe, CdSe at 2.2 Å", "on_the_relaxed_bare_face": "each element's outermost atom lies at a depth of 0.0 Å for Se and 0.7 Å for Cd", "hse06_gap_eV": 1.39, "r2scan_rvv10_gap_without_spin_orbit_coupling_eV": 1.01, "spin_orbit_coupling_included": true, "bare_ionisation_energy_eV": 6.18, "bare_electron_affinity_eV": 4.79}, "film": {"formula": "CdSnAs2", "space_group": "I-42d", "lattice_lengths_A": [6.121, 6.121, 11.989], "face": "(110)", "cells_in_the_ending": 1, "outer_planes_before_relaxing": "CdSnAs₂, CdSnAs₂ at 2.2 Å", "on_the_relaxed_bare_face": "each element's outermost atom lies at a depth of 0.0 Å for As, 0.9 Å for Cd and 0.9 Å for Sn", "note": "The lattice lengths are the unstrained crystal's, and the bare levels the strained film's.", "hse06_gap_eV": 0.19, "r2scan_rvv10_gap_without_spin_orbit_coupling_eV": 0.05, "spin_orbit_coupling_included": true, "bare_ionisation_energy_eV": 5.12, "bare_electron_affinity_eV": 4.93}, "fit": "1 cell of CdSnAs₂(110) on 2 of CdSe(110), with [1-1-1] along [1-1-2], in 52.8 Å² and 88 atoms; the film is strained by +1.9% and −0.2% in the plane and −0.9% along its normal", "values": {"valence_offset_eV": 0.84, "conduction_offset_eV": -0.36, "work_of_separation_J_per_m2": 1.07, "shortest_distance_across_A": 2.58, "interface_dipole_eV": -0.22, "alignment": "straddling (type I), with the lower conduction edge in CdSnAs₂ and the higher valence edge in CdSnAs₂"}, "standard_errors": {}, "definitions": {"valence_offset_eV": "The film's valence edge less the substrate's.", "conduction_offset_eV": "The film's conduction edge less the substrate's.", "work_of_separation_J_per_m2": "The energy to part the interface into two relaxed slabs, with the film still strained.", "shortest_distance_across_A": "The shortest distance between an atom of the substrate and one of the film.", "interface_dipole_eV": "How far joining raises the film's levels against the substrate's, from where a common vacuum level puts them."}, "search": ["the learned potential PET-MAD, with D3's dispersion, relaxed 32 placings, and has a work of separation of 1.08 J/m² for this one", "CdSe ends, before relaxing and in one cell of its face, in CdSe, CdSe at 2.2 Å", "CdSnAs₂ ends, before relaxing and in one cell of its face, in CdSnAs₂, CdSnAs₂ at 2.2 Å"], "other_endings": [], "bonding": "shortest distance across 2.58 Å (As–Cd, the film's atom first); contacts within 1.17 times their covalent radii and 0.7 Å of both atoms' shortest: As–Cd 3.8 per nm² at 2.58–2.64 Å, Sn–Se 1.9 per nm² at 2.65 Å, Cd–Se 1.9 per nm² at 2.66 Å", "structure": {"cell_A": [[4.321, 6.111, 0.0], [-4.321, 6.111, 0.0], [0.0, 0.0, 60.48]], "symbols": "Cd Se Cd Se Cd Se Cd Se Cd Se Cd Se Cd Se Cd Se Cd Se Cd Se Cd Se Cd Se Cd Se Cd Se Cd Se Cd Se Cd Se Cd Se Cd Se Cd Se Cd Se Cd Se As Cd Sn As As Cd Sn As As Cd Sn As As Cd Sn As As Cd Sn As As Cd Sn As As Cd Sn As As Cd Sn As As Cd Sn As As Cd Sn As As Cd Sn As", "substrate_atoms": 44, "positions_from_the_learned_potential_A": [[0.0, 0.48, 8.12], [-2.15, 7.8, 7.39], [2.17, 3.07, 9.61], [0.0, 4.6, 9.78], [0.01, 0.04, 11.94], [-2.16, 7.68, 11.85], [-2.16, 9.17, 14.04], [-0.0, 4.58, 14.04], [0.0, 0.0, 16.2], [-2.16, 7.64, 16.2], [2.16, 3.06, 18.36], [-0.0, 4.58, 18.36], [-0.0, 0.0, 20.53], [-2.16, 7.64, 20.53], [-2.16, 9.17, 22.69], [0.0, 4.58, 22.69], [4.32, 6.11, 24.84], [-2.17, 7.63, 24.83], [2.15, 3.06, 26.97], [0.0, 4.59, 26.96], [-4.27, 6.06, 29.25], [-2.16, 7.62, 29.1], [0.0, 6.59, 8.12], [2.17, 7.8, 7.39], [-2.16, 3.07, 9.61], [0.0, 10.71, 9.78], [0.01, 6.15, 11.94], [2.16, 7.68, 11.85], [2.16, 9.17, 14.04], [0.0, 10.69, 14.04], [0.0, 6.11, 16.2], [2.16, 7.64, 16.2], [-2.16, 3.06, 18.36], [0.0, 10.69, 18.36], [-0.0, 6.11, 20.53], [2.16, 7.64, 20.53], [2.16, 9.17, 22.69], [0.0, 10.69, 22.69], [-0.0, 6.13, 24.82], [2.16, 7.65, 24.87], [-2.17, 3.09, 27.01], [-0.02, 10.71, 27.02], [-0.1, 6.0, 29.2], [2.13, 7.61, 29.2], [0.04, 4.58, 53.09], [-2.09, 3.32, 52.24], [2.04, 3.31, 52.24], [-0.08, 10.7, 52.82], [-2.14, 7.44, 50.56], [-0.0, 5.84, 50.74], [-0.01, 12.09, 50.6], [2.12, 7.44, 50.54], [-0.02, 10.54, 48.44], [-2.19, 9.02, 48.4], [2.11, 8.99, 48.43], [-0.06, 4.42, 48.46], [2.11, 7.44, 46.31], [-0.03, 12.04, 46.28], [-0.05, 5.94, 46.3], [-2.19, 7.47, 46.28], [-0.03, 4.41, 44.16], [2.13, 8.99, 44.16], [-2.21, 8.99, 44.14], [-0.05, 10.5, 44.13], [-2.22, 7.44, 42.02], [-0.03, 5.93, 41.99], [-0.05, 12.05, 42.01], [2.13, 7.47, 41.99], [-0.03, 10.53, 39.87], [-2.19, 8.99, 39.87], [2.12, 8.99, 39.85], [-0.05, 4.39, 39.84], [2.11, 7.44, 37.73], [-0.03, 12.04, 37.7], [-0.05, 5.94, 37.72], [-2.19, 7.47, 37.7], [-0.03, 4.39, 35.6], [2.13, 8.97, 35.57], [-2.19, 9.0, 35.57], [-0.03, 10.51, 35.55], [-2.18, 7.44, 33.46], [-0.03, 5.89, 33.44], [-0.03, 12.06, 33.43], [2.12, 7.45, 33.41], [-0.02, 10.52, 31.3], [-2.24, 9.02, 31.36], [-2.09, 3.01, 31.38], [0.01, 4.47, 31.28]], "relaxed_positions_A": [[0.0, 0.48, 8.12], [-2.15, 7.8, 7.39], [2.17, 3.07, 9.61], [0.0, 4.6, 9.78], [0.01, 0.04, 11.94], [-2.16, 7.68, 11.85], [-2.16, 9.17, 14.04], [0.0, 4.58, 14.04], [0.0, 0.0, 16.2], [-2.16, 7.64, 16.2], [2.16, 3.06, 18.36], [0.0, 4.58, 18.36], [0.0, 0.0, 20.53], [-2.16, 7.64, 20.53], [-2.16, 9.17, 22.69], [0.0, 4.58, 22.69], [4.31, 6.11, 24.85], [-2.17, 7.63, 24.82], [2.15, 3.06, 26.97], [-0.0, 4.59, 26.95], [-4.26, 6.05, 29.25], [-2.17, 7.63, 29.1], [0.0, 6.59, 8.12], [2.17, 7.8, 7.39], [-2.16, 3.07, 9.61], [0.0, 10.71, 9.78], [0.01, 6.15, 11.94], [2.16, 7.68, 11.85], [2.16, 9.17, 14.04], [0.0, 10.69, 14.04], [0.0, 6.11, 16.2], [2.16, 7.64, 16.2], [-2.16, 3.06, 18.36], [0.0, 10.69, 18.36], [0.0, 6.11, 20.53], [2.16, 7.64, 20.53], [2.16, 9.17, 22.69], [0.0, 10.69, 22.69], [-0.0, 6.13, 24.82], [2.16, 7.65, 24.86], [-2.17, 3.08, 27.02], [-0.02, 10.71, 27.01], [-0.1, 6.0, 29.19], [2.13, 7.6, 29.2], [0.05, 4.57, 53.1], [-2.08, 3.32, 52.25], [2.05, 3.31, 52.24], [-0.06, 10.69, 52.83], [-2.12, 7.44, 50.57], [0.01, 5.84, 50.74], [0.0, 12.08, 50.6], [2.14, 7.44, 50.55], [-0.01, 10.54, 48.45], [-2.18, 9.02, 48.41], [2.12, 8.99, 48.43], [-0.05, 4.41, 48.46], [2.12, 7.43, 46.32], [-0.02, 12.04, 46.28], [-0.03, 5.93, 46.3], [-2.17, 7.46, 46.28], [-0.01, 4.41, 44.17], [2.14, 8.98, 44.16], [-2.19, 8.99, 44.15], [-0.04, 10.49, 44.13], [-2.2, 7.43, 42.03], [-0.02, 5.93, 42.0], [-0.03, 12.04, 42.01], [2.15, 7.46, 41.99], [-0.01, 10.52, 39.88], [-2.18, 8.98, 39.87], [2.13, 8.99, 39.86], [-0.04, 4.38, 39.84], [2.12, 7.43, 37.74], [-0.02, 12.04, 37.71], [-0.03, 5.93, 37.72], [-2.17, 7.46, 37.7], [-0.02, 4.39, 35.62], [2.13, 8.96, 35.57], [-2.19, 8.99, 35.58], [-0.04, 10.51, 35.54], [-2.18, 7.43, 33.48], [-0.03, 5.88, 33.45], [-0.03, 12.06, 33.43], [2.13, 7.44, 33.39], [-0.02, 10.51, 31.31], [-2.24, 9.01, 31.38], [-2.09, 3.01, 31.37], [0.0, 4.47, 31.26]], "largest_force_eV_per_A": 0.013}, "notes_on_the_results": {"warnings": ["r²SCAN inverts CdSnAs₂'s bands, at least with spin–orbit coupling, so its shifts are those of its p and s levels at Γ, which were told apart once beforehand. Its edges are less sure for that."]}, "run_times": ["structure search with the learned potential PET-MAD and D3 (88 atoms): 195 s on 16 vCPUs (AMD EPYC).", "r²SCAN+rVV10 potentials and edges of a bulk crystal in our DFT code, 2 runs (2 to 8 atoms): 6 to 7 s each on 16 vCPUs (AMD EPYC, Intel Xeon).", "HSE06 band edges of a bulk crystal in our DFT code, 2 runs (2 to 8 atoms): 11 to 13 s each on 16 vCPUs (AMD EPYC, Intel Xeon).", "r²SCAN+rVV10 relaxation of a slab in our DFT code, 3 runs (44 to 88 atoms): 19 to 220 s each on 16 vCPUs (AMD EPYC, Intel Xeon).", "r²SCAN+rVV10 single point of a slab in our DFT code, 3 runs (44 to 88 atoms): 69 to 461 s each on 16 vCPUs (Intel Xeon)."]}